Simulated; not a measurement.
{"series": "Adsorption of SiF4 on rutile SnO₂(110)", "what_changes": "how the surface is ended", "about": "These values are gathered from the members' own records, and the series may have further members that aren't given here. A pair of members is compared in the methods that have both. The methods disagree on it if two put it in opposite orders, each by more than any stated margin, and it's otherwise too close to tell if one is within that margin. Signs are counted likewise. A percentage is null where the mean size is within the margin. Agreement between methods doesn't show that they're right.", "quantities": [{"quantity": "adsorption energy, in eV", "methods_and_checks": ["Plane-wave PAW DFT, with one adsorbate in a periodic slab's cell. A learned potential proposed the poses, r²SCAN+rVV10 relaxed the best, and the other functionals took its lowest structure, which they relaxed again on metals and left as it was elsewhere, so another form may be lower in them. Each value is for the lowest structure found in which the adsorbate stays whole, counted from the clean slab and the free adsorbate, and is negative for binding. A member that reacted in every start, or in effect in its lowest structure, is missing. Reactions weren't searched for and no barrier was calculated, so a member with no remark on a lower product may be only metastable too. Members can also differ in their cell, as each one's coverage shows, and unlike surfaces in their slab's thickness and in how fully they're ended."], "members": [{"member": "bare rutile SnO₂(110)", "note": "0.8 per nm²; Si bonded to the surface's O at 1.83 Å; the search also met a lower product of a reaction, at -2.25 eV in r²SCAN+rVV10; its class is unchecked against measurements", "r²SCAN+rVV10": -0.98, "rev-vdW-DF2": -0.6, "RPBE-D3": -0.32, "HSE06-D3": -0.9, "ωB97M-V": -1.0}, {"member": "fluorinated rutile SnO₂(110), with 4.7 terminal F and 4.7 bridging F per nm²", "note": "0.8 per nm²; no bond to the surface; its class is unchecked against measurements", "r²SCAN+rVV10": -0.4, "rev-vdW-DF2": -0.24, "RPBE-D3": -0.2, "HSE06-D3": -0.34, "ωB97M-V": -0.36}, {"member": "hydroxylated rutile SnO₂(110), with 4.7 terminal OH and 4.7 bridging OH per nm²", "note": "0.8 per nm²; Si bonded to the surface's O at 1.85 Å, hydrogen-bonded; its class is unchecked against measurements", "r²SCAN+rVV10": -0.49, "rev-vdW-DF2": -0.24, "RPBE-D3": -0.03, "HSE06-D3": -0.49, "ωB97M-V": -0.49}], "agreement": {"margin": 0.05, "all methods": {"on_each_member's_sign": {"agree": 2, "disagree": 0, "too_close_to_tell": 1}, "on_each_pair's_order": {"agree": 2, "disagree": 1}}, "rev-vdW-DF2 against r²SCAN+rVV10": {"on_each_member's_sign": {"agree": 3, "disagree": 0}, "on_each_pair's_order": {"agree": 2, "disagree": 0, "too_close_to_tell": 1}, "mean_difference": 0.263, "mean_absolute_difference_as_percent_of_the_mean_size": 42.2, "mean_absolute_difference_in_changes_between_members_as_percent_of_their_mean_size": 37.9}, "RPBE-D3 against r²SCAN+rVV10": {"on_each_member's_sign": {"agree": 2, "disagree": 0, "too_close_to_tell": 1}, "on_each_pair's_order": {"agree": 2, "disagree": 1}, "mean_difference": 0.44, "mean_absolute_difference_as_percent_of_the_mean_size": 70.6, "mean_absolute_difference_in_changes_between_members_as_percent_of_their_mean_size": 79.3}, "HSE06-D3 against r²SCAN+rVV10": {"on_each_member's_sign": {"agree": 3, "disagree": 0}, "on_each_pair's_order": {"agree": 3, "disagree": 0}, "mean_difference": 0.0467, "mean_absolute_difference_as_percent_of_the_mean_size": 7.5, "mean_absolute_difference_in_changes_between_members_as_percent_of_their_mean_size": 13.8}, "ωB97M-V against r²SCAN+rVV10": {"on_each_member's_sign": {"agree": 3, "disagree": 0}, "on_each_pair's_order": {"agree": 3, "disagree": 0}, "mean_difference": 0.00667, "mean_absolute_difference_as_percent_of_the_mean_size": 3.2, "mean_absolute_difference_in_changes_between_members_as_percent_of_their_mean_size": 10.3}}}]}